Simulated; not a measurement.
{"series": "OH replaced by X (5.5 per nm², or 1/2 for each (1×1) cell of the unreconstructed face), on hydroxylated wurtzite ZnO(0001), with 5.6 bridging OH per nm²", "what_changes": "the halogen X", "about": "These values are gathered from the members' own records, and the series may have further members that aren't given here. A pair of members is compared in the methods that have both. The methods disagree on it if two put it in opposite orders, each by more than any stated margin, and it's otherwise too close to tell if one is within that margin. Signs are counted likewise. A percentage is null where the mean size is within the margin. Agreement between methods doesn't show that they're right.", "quantities": [{"quantity": "the mean energy of OH(surface) + HX(g) → X(surface) + H₂O(g), in eV", "methods_and_checks": ["r²SCAN+rVV10, on the lowest structures that a search on learned potentials and DFT's relaxations found. A mean or a change counts from the starting surface. RPBE, rev-vdW-DF2 and HSE06 are single points on the r²SCAN+rVV10 structures and lattice, and of those only rev-vdW-DF2 has dispersion. The cell keeps the untreated lattice, so a modified layer can be strained. Energies have no zero-point, thermal or spin–orbit terms, and none is a barrier. These values haven't been checked against measurements."], "members": [{"member": "F", "note": "The added atoms lie on the surface, and break none of its back bonds.", "r²SCAN+rVV10": -0.37, "RPBE": -0.43, "rev-vdW-DF2": -0.32, "HSE06": -0.4}, {"member": "Cl", "note": "The added atoms lie on the surface, and break none of its back bonds.", "r²SCAN+rVV10": -0.93, "RPBE": -0.87, "rev-vdW-DF2": -0.89, "HSE06": -0.95}, {"member": "Br", "note": "The added atoms lie on the surface, and break none of its back bonds.", "r²SCAN+rVV10": -1.13, "RPBE": -1.03, "rev-vdW-DF2": -1.09, "HSE06": -1.13}], "agreement": {"margin": 0.03, "all methods": {"on_each_member's_sign": {"agree": 3, "disagree": 0}, "on_each_pair's_order": {"agree": 3, "disagree": 0}}, "RPBE against r²SCAN+rVV10": {"on_each_member's_sign": {"agree": 3, "disagree": 0}, "on_each_pair's_order": {"agree": 3, "disagree": 0}, "mean_difference": 0.0333, "mean_absolute_difference_as_percent_of_the_mean_size": 9.1, "mean_absolute_difference_in_changes_between_members_as_percent_of_their_mean_size": 21.1}, "rev-vdW-DF2 against r²SCAN+rVV10": {"on_each_member's_sign": {"agree": 3, "disagree": 0}, "on_each_pair's_order": {"agree": 3, "disagree": 0}, "mean_difference": 0.0433, "mean_absolute_difference_as_percent_of_the_mean_size": 5.3, "mean_absolute_difference_in_changes_between_members_as_percent_of_their_mean_size": 1.3}, "HSE06 against r²SCAN+rVV10": {"on_each_member's_sign": {"agree": 3, "disagree": 0}, "on_each_pair's_order": {"agree": 3, "disagree": 0}, "mean_difference": -0.0167, "mean_absolute_difference_as_percent_of_the_mean_size": 2.1, "mean_absolute_difference_in_changes_between_members_as_percent_of_their_mean_size": 3.9}}}, {"quantity": "the rise of the vacuum level over the slab's inside, in eV", "methods_and_checks": ["r²SCAN+rVV10, on the lowest structures that a search on learned potentials and DFT's relaxations found. A mean or a change counts from the starting surface. RPBE, rev-vdW-DF2 and HSE06 are single points on the r²SCAN+rVV10 structures and lattice, and of those only rev-vdW-DF2 has dispersion. The cell keeps the untreated lattice, so a modified layer can be strained. Energies have no zero-point, thermal or spin–orbit terms, and none is a barrier. These values haven't been checked against measurements."], "members": [{"member": "F", "r²SCAN+rVV10": 2.59, "RPBE": 2.47, "rev-vdW-DF2": 2.54, "HSE06": 2.66}, {"member": "Cl", "r²SCAN+rVV10": 3.11, "RPBE": 2.98, "rev-vdW-DF2": 2.93, "HSE06": 3.27}, {"member": "Br", "r²SCAN+rVV10": 2.97, "RPBE": 2.82, "rev-vdW-DF2": 2.75, "HSE06": 3.15}], "agreement": {"margin": 0.03, "all methods": {"on_each_member's_sign": {"agree": 3, "disagree": 0}, "on_each_pair's_order": {"agree": 3, "disagree": 0}}, "RPBE against r²SCAN+rVV10": {"on_each_member's_sign": {"agree": 3, "disagree": 0}, "on_each_pair's_order": {"agree": 3, "disagree": 0}, "mean_difference": -0.133, "mean_absolute_difference_as_percent_of_the_mean_size": 4.6, "mean_absolute_difference_in_changes_between_members_as_percent_of_their_mean_size": 5.8}, "rev-vdW-DF2 against r²SCAN+rVV10": {"on_each_member's_sign": {"agree": 3, "disagree": 0}, "on_each_pair's_order": {"agree": 3, "disagree": 0}, "mean_difference": -0.15, "mean_absolute_difference_as_percent_of_the_mean_size": 5.2, "mean_absolute_difference_in_changes_between_members_as_percent_of_their_mean_size": 32.7}, "HSE06 against r²SCAN+rVV10": {"on_each_member's_sign": {"agree": 3, "disagree": 0}, "on_each_pair's_order": {"agree": 3, "disagree": 0}, "mean_difference": 0.137, "mean_absolute_difference_as_percent_of_the_mean_size": 4.7, "mean_absolute_difference_in_changes_between_members_as_percent_of_their_mean_size": 21.2}}}, {"quantity": "the energy to take off ZnX₂(g), in eV", "methods_and_checks": ["r²SCAN+rVV10. Each value is one local removal from the lowest structure that a search found, with ligands from within 5 Å. What stays behind was only relaxed, so a value is an upper bound, and can jump by several eV between members with the atom that was within reach and how well its hole heals. All the methods share those structures, so their agreement doesn't make such a jump a trend in etching. None has been checked against a measurement. RPBE, rev-vdW-DF2 and HSE06 are single points on the r²SCAN+rVV10 structures and lattice, and of those only rev-vdW-DF2 has dispersion. The cell keeps the untreated lattice, so a modified layer can be strained. Energies have no zero-point, thermal or spin–orbit terms, and none is a barrier."], "members": [{"member": "F", "note": "Bonds cut: 3 Zn–O and 4 Zn–F. It had 2 of its 2 ligands already.", "r²SCAN+rVV10": 4.14, "RPBE": 2.58, "rev-vdW-DF2": 3.49, "HSE06": 3.39}, {"member": "Cl", "note": "Bonds cut: 3 Zn–O and 4 Zn–Cl. It had 1 of its 2 ligands, and took 1 from other atoms.", "r²SCAN+rVV10": 3.86, "RPBE": 2.02, "rev-vdW-DF2": 3.32, "HSE06": 2.86}, {"member": "Br", "note": "Bonds cut: 3 Zn–O and 4 Zn–Br. It had 1 of its 2 ligands, and took 1 from other atoms.", "r²SCAN+rVV10": 3.88, "RPBE": 1.9, "rev-vdW-DF2": 3.34, "HSE06": 2.78}], "agreement": {"margin": 0.03, "all methods": {"on_each_member's_sign": {"agree": 3, "disagree": 0}, "on_each_pair's_order": {"agree": 2, "disagree": 0, "too_close_to_tell": 1}}, "RPBE against r²SCAN+rVV10": {"on_each_member's_sign": {"agree": 3, "disagree": 0}, "on_each_pair's_order": {"agree": 2, "disagree": 0, "too_close_to_tell": 1}, "mean_difference": -1.79, "mean_absolute_difference_as_percent_of_the_mean_size": 45.3, "mean_absolute_difference_in_changes_between_members_as_percent_of_their_mean_size": 150.0}, "rev-vdW-DF2 against r²SCAN+rVV10": {"on_each_member's_sign": {"agree": 3, "disagree": 0}, "on_each_pair's_order": {"agree": 2, "disagree": 0, "too_close_to_tell": 1}, "mean_difference": -0.577, "mean_absolute_difference_as_percent_of_the_mean_size": 14.6, "mean_absolute_difference_in_changes_between_members_as_percent_of_their_mean_size": 39.3}, "HSE06 against r²SCAN+rVV10": {"on_each_member's_sign": {"agree": 3, "disagree": 0}, "on_each_pair's_order": {"agree": 2, "disagree": 0, "too_close_to_tell": 1}, "mean_difference": -0.95, "mean_absolute_difference_as_percent_of_the_mean_size": 24.0, "mean_absolute_difference_in_changes_between_members_as_percent_of_their_mean_size": 125.0}}}]}